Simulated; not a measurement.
{"material": "F-43m InSb(110) on R-3m NaScO₂(10-14)", "family": "junctions of semiconductors and insulators", "design": {"substrate": "NaScO2", "film": "InSb", "fit": 1}, "method": "One abrupt interface between two stoichiometric slabs in vacuum, at 0 K, with the film strained to the substrate. Indices are on the axes of each space group's standard setting. Each crystal was relaxed beforehand in r²SCAN+rVV10 in VASP. The learned potential PET-MAD ranked its faces and endings, and with D3 chose the arrangement, and but for magnetic metals and some other magnets set the film's thinning and inner displacements and each slab's far face, which DFT holds as they are. r²SCAN+rVV10 in our DFT code (PAW, 480 eV, dipole correction) relaxed up to 6 Å on each side of the interface, and the same atoms of each slab alone, for up to three pairs of endings. The values are those of the pair with the highest work of separation less the cost of its two cuts, which is the potential's less what the bare slabs gain in DFT. Band edges are those of the unstrained bulk crystals in HSE06, plus any spin–orbit shift from r²SCAN in VASP, lined up by the atoms' potentials in each slab's middle, and followed to the interface along any field there.", "check_against_measurements": {"summary": "The valence offsets were compared with published measurements on 103 pairs, whatever face was measured, and the conduction offsets on 40, many of them derived from measured gaps. They were 0.91 and 0.93 eV off (root mean square). Half of the valence offsets were within 0.38 eV, but 19 missed by over 1 eV, and the worst by 3.9 eV. Sorted afterwards, those with a face that is said to be made neutral by a partly filled plane, or with a warning of a field, did no better than predicting no change, and those with a gap of over 6 eV were about 1.2 eV off. The work and the dipole are unchecked. About a fifth of the library was added after this comparison: most of its magnets, ordered alloys and semimetals, every crystal of over 24 atoms, and those with Pr, Nd or a noble gas.", "properties": {"valence offset": {"bar": "missed, with a mean error in a change of 0.92 eV, against a bar of 0.35 and 1.76 for predicting no change", "least_change_taken_as_resolved": "0.95 eV"}, "conduction offset": {"bar": "missed, with a mean error in a change of 0.70 eV, against a bar of 0.35 and 1.42 for predicting no change", "least_change_taken_as_resolved": "0.95 eV"}}}, "known_limit": "Our DFT code often warns that a k-mesh, which is shifted off Γ, lacks the crystal's symmetry. For 107 bulk crystals with that warning, the HSE06 gaps were within 0.1 eV of VASP's. Its effect on the slabs is untested.", "warnings": ["Nothing tests how far the two crystals would react in time, or whether this interface could be grown. Other faces, endings or oxygen contents can give very different values."], "caution": "Some of these results are doubtful; see the notes after them.", "substrate": {"formula": "NaScO2", "space_group": "R-3m", "lattice_lengths_A": [3.155, 3.155, 16.061], "face": "(10-14)", "cells_in_the_ending": 1, "outer_planes_before_relaxing": "NaScO₂, NaScO₂ at 2.4 Å", "on_the_relaxed_bare_face": "each element's outermost atom lies at a depth of 0.0 Å for Na, 0.0 Å for O and 0.2 Å for Sc", "hse06_gap_eV": 5.79, "r2scan_rvv10_gap_without_spin_orbit_coupling_eV": 4.54, "spin_orbit_coupling_included": false, "bare_ionisation_energy_eV": 5.99, "bare_electron_affinity_eV": 0.21}, "film": {"formula": "InSb", "space_group": "F-43m", "lattice_lengths_A": [6.528, 6.528, 6.528], "face": "(110)", "cells_in_the_ending": 1, "outer_planes_before_relaxing": "InSb, InSb at 2.3 Å", "on_the_relaxed_bare_face": "each element's outermost atom lies at a depth of 0.0 Å for Sb and 0.8 Å for In", "note": "The lattice lengths are the unstrained crystal's, and the bare levels the strained film's.", "hse06_gap_eV": 0.09, "r2scan_rvv10_gap_without_spin_orbit_coupling_eV": 0.09, "spin_orbit_coupling_included": true, "bare_ionisation_energy_eV": 4.64, "bare_electron_affinity_eV": 4.55}, "fit": "2 cells of InSb(110) on 3 of NaScO₂(10-14), with [001] along [20-2-1], in 61.3 Å² and 136 atoms; the film is strained by +2.5% and −0.8% in the plane and −0.2% along its normal", "values": {"valence_offset_eV": 2.62, "conduction_offset_eV": -3.08, "work_of_separation_J_per_m2": 0.39, "shortest_distance_across_A": 2.21, "interface_dipole_eV": 1.27, "alignment": "straddling (type I), with the lower conduction edge in InSb and the higher valence edge in InSb"}, "standard_errors": {}, "definitions": {"valence_offset_eV": "The film's valence edge less the substrate's.", "conduction_offset_eV": "The film's conduction edge less the substrate's.", "work_of_separation_J_per_m2": "The energy to part the interface into two relaxed slabs, with the film still strained.", "shortest_distance_across_A": "The shortest distance between an atom of the substrate and one of the film.", "interface_dipole_eV": "How far joining raises the film's levels against the substrate's, from where a common vacuum level puts them."}, "search": ["the learned potential PET-MAD, with D3's dispersion, relaxed 32 placings, and has a work of separation of 0.45 J/m² for this one", "NaScO₂ ends, before relaxing and in one cell of its face, in NaScO₂, NaScO₂ at 2.4 Å", "InSb ends, before relaxing and in one cell of its face, in InSb, InSb at 2.3 Å"], "other_endings": [], "bonding": "shortest distance across 2.21 Å (In–O, the film's atom first); contacts within 1.17 times their covalent radii and 0.7 Å of both atoms' shortest: In–O 1.6 per nm² at 2.21 Å, Sb–Sc 3.3 per nm² at 3.17–3.18 Å", "structure": {"cell_A": [[0.0, 6.476, 0.0], [-9.465, 0.0, 0.0], [0.0, 0.0, 53.76]], "symbols": "O Na Sc O O Na Sc O O Na Sc O O Na Sc O O Na Sc O O Na Sc O O Na Sc O O Na Sc O O Na Sc O O Na Sc O O Na Sc O O Na Sc O O Na Sc O O Na Sc O O Na Sc O O Na Sc O O Na Sc O O Na Sc O O Na Sc O O Na Sc O O Na Sc O O Na Sc O O Na Sc O O Na Sc O In Sb In Sb In Sb In Sb In Sb In Sb In Sb In Sb In Sb In Sb In Sb In Sb In Sb In Sb In Sb In Sb In Sb In Sb In Sb In Sb", "substrate_atoms": 96, "positions_from_the_learned_potential_A": [[-3.16, 4.05, 6.99], [-4.73, 2.21, 6.95], [-4.73, 5.35, 7.18], [-6.31, 0.35, 7.21], [-4.73, 5.54, 9.2], [-3.16, 3.71, 9.34], [-3.16, 0.52, 9.3], [-4.73, 1.92, 9.46], [-3.16, 0.6, 11.44], [-4.73, 5.27, 11.57], [-4.73, 2.03, 11.57], [-6.31, 3.46, 11.7], [-4.73, 2.13, 13.7], [-3.16, 0.33, 13.83], [-3.16, 3.56, 13.83], [-4.73, 4.99, 13.96], [-3.16, 3.67, 15.96], [-4.73, 1.86, 16.09], [-4.73, 5.1, 16.09], [-6.31, 0.06, 16.22], [-4.73, 5.21, 18.22], [-3.16, 3.4, 18.35], [-3.16, 0.17, 18.34], [-4.73, 1.58, 18.48], [-3.16, 0.26, 20.46], [-4.73, 4.94, 20.57], [-4.73, 1.66, 20.66], [-6.28, 3.14, 20.78], [-4.73, 1.79, 22.72], [-6.38, 6.47, 23.18], [-3.09, 3.19, 22.85], [-4.73, 4.49, 23.55], [-0.0, 4.05, 6.99], [-1.58, 2.21, 6.95], [-1.58, 5.35, 7.18], [-3.15, 0.35, 7.21], [-1.58, 5.54, 9.2], [-0.0, 3.71, 9.34], [-0.0, 0.52, 9.3], [-1.58, 1.92, 9.46], [-0.0, 0.6, 11.44], [-1.58, 5.27, 11.57], [-1.58, 2.03, 11.57], [-3.16, 3.46, 11.7], [-1.58, 2.13, 13.7], [-0.0, 0.33, 13.83], [0.0, 3.56, 13.83], [-1.58, 4.99, 13.96], [-0.0, 3.67, 15.96], [-1.58, 1.86, 16.09], [-1.58, 5.1, 16.09], [-3.16, 0.06, 16.22], [-1.58, 5.21, 18.22], [-9.46, 3.4, 18.34], [-0.0, 0.16, 18.34], [-1.58, 1.58, 18.46], [-9.46, 0.28, 20.44], [-1.59, 4.95, 20.6], [-1.58, 1.67, 20.59], [-3.18, 3.14, 20.78], [-1.54, 1.8, 22.64], [-3.09, 6.46, 23.15], [-9.46, 3.29, 22.73], [-1.58, 4.58, 22.93], [-6.31, 4.05, 6.99], [-7.89, 2.21, 6.95], [-7.89, 5.35, 7.18], [-9.46, 0.35, 7.21], [-7.89, 5.54, 9.2], [-6.31, 3.71, 9.34], [-6.31, 0.52, 9.3], [-7.89, 1.92, 9.46], [-6.31, 0.6, 11.44], [-7.89, 5.27, 11.57], [-7.89, 2.03, 11.57], [-9.46, 3.46, 11.7], [-7.89, 2.13, 13.7], [-6.31, 0.33, 13.83], [-6.31, 3.56, 13.83], [-7.89, 4.99, 13.96], [-6.31, 3.67, 15.96], [-7.89, 1.86, 16.09], [-7.89, 5.1, 16.09], [-9.46, 0.06, 16.22], [-7.89, 5.21, 18.22], [-6.31, 3.4, 18.35], [-6.31, 0.17, 18.34], [-7.88, 1.58, 18.46], [-6.31, 0.26, 20.46], [-7.87, 4.95, 20.6], [-7.88, 1.66, 20.59], [-9.46, 3.13, 20.69], [-7.92, 1.8, 22.64], [-0.0, 6.46, 22.97], [-6.38, 3.19, 22.85], [-7.88, 4.59, 22.93], [-2.39, 0.51, 46.01], [-0.02, 5.66, 46.81], [-0.01, 4.26, 44.32], [-2.38, 2.67, 44.24], [-2.38, 0.98, 41.96], [-0.02, 5.86, 41.96], [-0.02, 4.21, 39.66], [-2.38, 2.62, 39.66], [-2.38, 0.98, 37.36], [-0.02, 5.86, 37.36], [-0.02, 4.21, 35.06], [-2.38, 2.62, 35.06], [-2.38, 0.98, 32.75], [-0.02, 5.86, 32.75], [-0.02, 4.21, 30.45], [-2.38, 2.62, 30.45], [-2.48, 0.97, 28.18], [-0.01, 5.97, 28.22], [-0.02, 3.79, 26.49], [-2.37, 2.43, 25.8], [-7.12, 0.51, 46.01], [-4.75, 5.66, 46.81], [-4.74, 4.26, 44.32], [-7.11, 2.67, 44.24], [-7.12, 0.98, 41.96], [-4.75, 5.86, 41.96], [-4.75, 4.21, 39.66], [-7.12, 2.62, 39.66], [-7.12, 0.98, 37.36], [-4.75, 5.86, 37.36], [-4.75, 4.21, 35.06], [-7.12, 2.62, 35.06], [-7.12, 0.98, 32.75], [-4.75, 5.86, 32.75], [-4.75, 4.21, 30.45], [-7.12, 2.62, 30.45], [-7.01, 0.97, 28.17], [-4.75, 5.77, 28.05], [-4.74, 4.05, 25.73], [-7.12, 2.44, 25.8]], "relaxed_positions_A": [[-3.16, 4.05, 6.99], [-4.73, 2.21, 6.95], [-4.73, 5.35, 7.18], [-6.31, 0.35, 7.21], [-4.73, 5.54, 9.2], [-3.16, 3.71, 9.34], [-3.16, 0.52, 9.3], [-4.73, 1.92, 9.46], [-3.16, 0.6, 11.44], [-4.73, 5.27, 11.57], [-4.73, 2.03, 11.57], [-6.31, 3.46, 11.7], [-4.73, 2.13, 13.7], [-3.16, 0.33, 13.83], [-3.16, 3.56, 13.83], [-4.73, 4.99, 13.96], [-3.16, 3.67, 15.96], [-4.73, 1.86, 16.09], [-4.73, 5.1, 16.09], [-6.31, 0.06, 16.22], [-4.73, 5.21, 18.22], [-3.16, 3.39, 18.36], [-3.16, 0.16, 18.34], [-4.73, 1.58, 18.5], [-3.16, 0.25, 20.47], [-4.73, 4.93, 20.57], [-4.73, 1.64, 20.67], [-6.28, 3.13, 20.8], [-4.73, 1.78, 22.74], [-6.37, 6.45, 23.19], [-3.09, 3.18, 22.86], [-4.73, 4.46, 23.61], [-0.0, 4.05, 6.99], [-1.58, 2.21, 6.95], [-1.58, 5.35, 7.18], [-3.15, 0.35, 7.21], [-1.58, 5.54, 9.2], [-0.0, 3.71, 9.34], [-0.0, 0.52, 9.3], [-1.58, 1.92, 9.46], [0.0, 0.6, 11.44], [-1.58, 5.27, 11.57], [-1.58, 2.03, 11.57], [-3.16, 3.46, 11.7], [-1.58, 2.13, 13.7], [0.0, 0.33, 13.83], [0.0, 3.56, 13.83], [-1.58, 4.99, 13.96], [0.0, 3.67, 15.96], [-1.58, 1.86, 16.09], [-1.58, 5.1, 16.09], [-3.16, 0.06, 16.22], [-1.58, 5.21, 18.22], [-9.46, 3.39, 18.35], [-0.0, 0.15, 18.34], [-1.58, 1.58, 18.48], [-9.47, 0.26, 20.46], [-1.59, 4.94, 20.61], [-1.58, 1.65, 20.6], [-3.18, 3.13, 20.8], [-1.55, 1.79, 22.66], [-3.09, 6.45, 23.18], [-9.47, 3.28, 22.74], [-1.59, 4.57, 22.95], [-6.31, 4.05, 6.99], [-7.89, 2.21, 6.95], [-7.89, 5.35, 7.18], [-9.46, 0.35, 7.21], [-7.89, 5.54, 9.2], [-6.31, 3.71, 9.34], [-6.31, 0.52, 9.3], [-7.89, 1.92, 9.46], [-6.31, 0.6, 11.44], [-7.89, 5.27, 11.57], [-7.89, 2.03, 11.57], [-9.46, 3.46, 11.7], [-7.89, 2.13, 13.7], [-6.31, 0.33, 13.83], [-6.31, 3.56, 13.83], [-7.89, 4.99, 13.96], [-6.31, 3.67, 15.96], [-7.89, 1.86, 16.09], [-7.89, 5.1, 16.09], [-9.46, 0.06, 16.22], [-7.89, 5.21, 18.22], [-6.31, 3.39, 18.36], [-6.31, 0.16, 18.34], [-7.88, 1.58, 18.48], [-6.31, 0.25, 20.47], [-7.87, 4.94, 20.61], [-7.89, 1.65, 20.6], [-9.47, 3.12, 20.71], [-7.92, 1.79, 22.66], [-0.0, 6.45, 23.0], [-6.38, 3.18, 22.86], [-7.88, 4.57, 22.95], [-2.38, 0.51, 46.07], [-0.01, 5.66, 46.87], [-0.0, 4.27, 44.38], [-2.37, 2.68, 44.3], [-2.38, 0.98, 42.03], [-0.01, 5.86, 42.03], [-0.01, 4.22, 39.72], [-2.38, 2.63, 39.72], [-2.38, 0.98, 37.42], [-0.01, 5.86, 37.42], [-0.01, 4.22, 35.12], [-2.38, 2.63, 35.12], [-2.38, 0.98, 32.82], [-0.01, 5.86, 32.82], [-0.01, 4.22, 30.51], [-2.38, 2.63, 30.51], [-2.48, 0.96, 28.24], [-0.01, 5.95, 28.26], [-0.01, 3.79, 26.49], [-2.35, 2.38, 25.84], [-7.11, 0.51, 46.07], [-4.74, 5.66, 46.87], [-4.74, 4.27, 44.38], [-7.1, 2.68, 44.3], [-7.11, 0.98, 42.03], [-4.74, 5.86, 42.03], [-4.74, 4.22, 39.72], [-7.11, 2.63, 39.72], [-7.11, 0.98, 37.42], [-4.74, 5.86, 37.42], [-4.74, 4.22, 35.12], [-7.11, 2.63, 35.12], [-7.11, 0.98, 32.82], [-4.74, 5.86, 32.82], [-4.74, 4.22, 30.51], [-7.11, 2.63, 30.51], [-7.01, 0.96, 28.24], [-4.74, 5.75, 28.08], [-4.74, 3.98, 25.77], [-7.13, 2.38, 25.84]], "largest_force_eV_per_A": 0.062}, "notes_on_the_results": {"warnings": ["r²SCAN inverts InSb's bands, at least with spin–orbit coupling, so its shifts are those of its p and s levels at Γ, which were told apart once beforehand. Its edges are less sure for that."]}, "run_times": ["structure search with the learned potential PET-MAD and D3 (136 atoms): 130 s on 16 vCPUs (Intel Xeon).", "r²SCAN+rVV10 potentials and edges of a bulk crystal in our DFT code, 2 runs (2 to 4 atoms): 4 to 5 s each on 16 vCPUs (AMD EPYC).", "HSE06 band edges of a bulk crystal in our DFT code, 2 runs (2 to 4 atoms): 6 s each on 16 vCPUs (AMD EPYC).", "r²SCAN+rVV10 relaxation of a slab in our DFT code, 3 runs (40 to 136 atoms): 61 to 696 s each on 16 vCPUs (AMD EPYC, Intel Xeon).", "r²SCAN+rVV10 single point of a slab in our DFT code, 3 runs (40 to 136 atoms): 18 to 209 s each on 16 vCPUs (AMD EPYC, Intel Xeon)."]}